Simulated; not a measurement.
{"material": "P4₂/nmc HfO₂(100) on Pbcn Rh₂S₃(010)", "family": "junctions of semiconductors and insulators", "design": {"substrate": "Rh2S3", "film": "HfO2 P4_2/nmc", "fit": 1}, "method": "One abrupt interface between two stoichiometric slabs in vacuum, at 0 K, with the film strained to the substrate. Indices are on the axes of each space group's standard setting. Each crystal was relaxed beforehand in r²SCAN+rVV10 in VASP. The learned potential PET-MAD ranked its faces and endings, and with D3 chose the arrangement, and but for magnetic metals and some other magnets set the film's thinning and inner displacements and each slab's far face, which DFT holds as they are. r²SCAN+rVV10 in our DFT code (PAW, 480 eV, dipole correction) relaxed up to 6 Å on each side of the interface, and the same atoms of each slab alone, for up to three pairs of endings. The values are those of the pair with the highest work of separation less the cost of its two cuts, which is the potential's less what the bare slabs gain in DFT. Band edges are those of the unstrained bulk crystals in HSE06, plus any spin–orbit shift from r²SCAN in VASP, lined up by the atoms' potentials in each slab's middle, and followed to the interface along any field there.", "check_against_measurements": {"summary": "The valence offsets were compared with published measurements on 103 pairs, whatever face was measured, and the conduction offsets on 40, many of them derived from measured gaps. They were 0.91 and 0.93 eV off (root mean square). Half of the valence offsets were within 0.38 eV, but 19 missed by over 1 eV, and the worst by 3.9 eV. Sorted afterwards, those with a face that is said to be made neutral by a partly filled plane, or with a warning of a field, did no better than predicting no change, and those with a gap of over 6 eV were about 1.2 eV off. The work and the dipole are unchecked. About a fifth of the library was added after this comparison: most of its magnets, ordered alloys and semimetals, every crystal of over 24 atoms, and those with Pr, Nd or a noble gas.", "properties": {"valence offset": {"bar": "missed, with a mean error in a change of 0.92 eV, against a bar of 0.35 and 1.76 for predicting no change", "least_change_taken_as_resolved": "0.95 eV"}, "conduction offset": {"bar": "missed, with a mean error in a change of 0.70 eV, against a bar of 0.35 and 1.42 for predicting no change", "least_change_taken_as_resolved": "0.95 eV"}}}, "warnings": ["Nothing tests how far the two crystals would react in time, or whether this interface could be grown. Other faces, endings or oxygen contents can give very different values."], "caution": "Some of these results are doubtful; see the notes after them.", "substrate": {"formula": "Rh2S3", "space_group": "Pbcn", "lattice_lengths_A": [8.486, 5.989, 6.145], "face": "(010)", "cells_in_the_ending": 1, "outer_planes_before_relaxing": "S, S₂ at 0.4 Å, Rh₄ at 1.2 Å, S₂ at 2.1 Å", "on_the_relaxed_bare_face": "each element's outermost atom lies at a depth of 0.0 Å for S and 1.2 Å for Rh", "hse06_gap_eV": 1.14, "r2scan_rvv10_gap_without_spin_orbit_coupling_eV": 0.46, "spin_orbit_coupling_included": true, "bare_ionisation_energy_eV": 6.22, "bare_electron_affinity_eV": 5.08}, "film": {"formula": "HfO2", "space_group": "P4_2/nmc", "lattice_lengths_A": [3.564, 3.564, 5.152], "face": "(100)", "cells_in_the_ending": 1, "outer_planes_before_relaxing": "HfO₂, HfO₂ at 1.8 Å", "on_the_relaxed_bare_face": "each element's outermost atom lies at a depth of 0.0 Å for O and 0.3 Å for Hf", "note": "The lattice lengths are the unstrained crystal's, and the bare levels the strained film's.", "hse06_gap_eV": 6.3, "r2scan_rvv10_gap_without_spin_orbit_coupling_eV": 5.16, "spin_orbit_coupling_included": true, "bare_ionisation_energy_eV": 7.05, "bare_electron_affinity_eV": 0.74}, "fit": "3 cells of HfO₂(100) on 1 of Rh₂S₃(010), with [011] along [001], in 52.1 Å² and 179 atoms; the film is strained by −1.4% and −4.0% in the plane and +2.1% along its normal", "values": {"valence_offset_eV": -0.89, "conduction_offset_eV": 4.27, "work_of_separation_J_per_m2": 0.71, "shortest_distance_across_A": 2.57, "interface_dipole_eV": -0.06, "alignment": "straddling (type I), with the lower conduction edge in Rh₂S₃ and the higher valence edge in Rh₂S₃"}, "standard_errors": {}, "definitions": {"valence_offset_eV": "The film's valence edge less the substrate's.", "conduction_offset_eV": "The film's conduction edge less the substrate's.", "work_of_separation_J_per_m2": "The energy to part the interface into two relaxed slabs, with the film still strained.", "shortest_distance_across_A": "The shortest distance between an atom of the substrate and one of the film.", "interface_dipole_eV": "How far joining raises the film's levels against the substrate's, from where a common vacuum level puts them."}, "search": ["the learned potential PET-MAD, with D3's dispersion, relaxed 32 placings, and has a work of separation of 0.89 J/m² for this one", "Rh₂S₃ ends, before relaxing and in one cell of its face, in S, S₂ at 0.4 Å, Rh₄ at 1.2 Å, S₂ at 2.1 Å", "HfO₂ ends, before relaxing and in one cell of its face, in HfO₂, HfO₂ at 1.8 Å"], "other_endings": [], "bonding": "shortest distance across 2.57 Å (Hf–S, the film's atom first); contacts within 1.17 times their covalent radii and 0.7 Å of both atoms' shortest: Hf–S 5.8 per nm² at 2.57–2.88 Å", "structure": {"cell_A": [[6.145, 0.0, 0.0], [0.0, 8.486, 0.0], [0.0, 0.0, 57.6]], "symbols": "S S S Rh Rh Rh Rh S S S S S S Rh Rh Rh Rh S S S S S S Rh Rh Rh Rh S S S S S S Rh Rh Rh Rh S S S S S S Rh Rh Rh Rh S S S S S S Rh Rh Rh Rh S S S S S S Rh Rh Rh Rh S S S S S S Rh Rh Rh Rh S S S Hf O O Hf O O Hf O O Hf O O Hf O O Hf O O Hf O O Hf O O Hf O O Hf O O Hf O O Hf O O Hf O O Hf O O Hf O O Hf O O Hf O O Hf O O Hf O O Hf O O Hf O O Hf O O Hf O O Hf O O Hf O O Hf O O Hf O O Hf O O Hf O O Hf O O Hf O O Hf O O Hf O O", "substrate_atoms": 80, "positions_from_the_learned_potential_A": [[4.6, 4.24, 6.95], [3.76, 7.21, 7.25], [5.45, 1.28, 7.25], [5.91, 7.6, 8.18], [3.31, 0.88, 8.18], [2.96, 5.17, 8.13], [0.12, 3.32, 8.13], [0.68, 5.53, 8.83], [2.39, 2.95, 8.83], [1.54, 8.48, 9.29], [4.61, 0.0, 9.85], [5.51, 2.97, 10.23], [3.71, 5.52, 10.23], [3.25, 3.33, 11.02], [5.97, 5.15, 11.02], [0.2, 0.91, 11.05], [2.88, 7.57, 11.05], [2.42, 1.28, 11.88], [0.65, 7.2, 11.88], [1.54, 4.24, 12.25], [4.61, 4.24, 12.83], [3.73, 7.2, 13.19], [5.49, 1.29, 13.19], [5.94, 7.58, 14.03], [3.27, 0.91, 14.03], [2.87, 5.15, 14.04], [0.2, 3.34, 14.04], [0.65, 5.53, 14.88], [2.42, 2.96, 14.88], [1.54, 0.0, 15.25], [4.61, 0.0, 15.82], [5.49, 2.96, 16.19], [3.73, 5.53, 16.19], [3.27, 3.34, 17.02], [5.94, 5.15, 17.02], [0.2, 0.91, 17.04], [2.87, 7.58, 17.04], [2.42, 1.29, 17.87], [0.65, 7.2, 17.87], [1.54, 4.24, 18.24], [4.61, 4.24, 18.82], [3.73, 7.2, 19.18], [5.49, 1.29, 19.18], [5.94, 7.58, 20.02], [3.27, 0.91, 20.02], [2.87, 5.15, 20.03], [0.2, 3.34, 20.03], [0.65, 5.53, 20.87], [2.42, 2.96, 20.87], [1.54, 0.0, 21.23], [4.61, 0.0, 21.81], [5.49, 2.96, 22.18], [3.73, 5.53, 22.18], [3.27, 3.34, 23.01], [5.94, 5.15, 23.01], [0.2, 0.91, 23.03], [2.87, 7.58, 23.03], [2.42, 1.29, 23.86], [0.65, 7.2, 23.86], [1.54, 4.24, 24.23], [4.61, 4.24, 24.81], [3.72, 7.2, 25.18], [5.5, 1.28, 25.18], [5.95, 7.57, 26.02], [3.27, 0.91, 26.02], [2.89, 5.16, 26.03], [0.18, 3.32, 26.03], [0.62, 5.51, 26.81], [2.45, 2.97, 26.81], [1.54, 8.48, 27.23], [4.61, 8.48, 27.78], [5.49, 2.93, 28.2], [3.73, 5.55, 28.19], [3.26, 3.32, 28.88], [5.96, 5.16, 28.89], [0.24, 0.88, 28.92], [2.83, 7.6, 28.92], [2.47, 1.27, 29.78], [0.6, 7.21, 29.79], [1.55, 4.26, 29.94], [1.34, 4.12, 50.32], [1.44, 2.05, 50.65], [3.41, 3.44, 50.57], [0.35, 1.31, 48.96], [0.28, 3.4, 48.74], [2.35, 4.79, 48.7], [1.63, 4.35, 46.76], [1.85, 2.35, 46.78], [3.92, 3.77, 46.91], [0.65, 1.51, 45.04], [0.49, 3.54, 45.04], [2.53, 4.93, 45.04], [1.68, 4.37, 43.22], [1.84, 2.34, 43.22], [3.9, 3.78, 43.22], [0.65, 1.51, 41.4], [0.49, 3.54, 41.4], [2.53, 4.93, 41.4], [1.68, 4.37, 39.58], [1.84, 2.34, 39.58], [3.9, 3.78, 39.58], [0.65, 1.51, 37.76], [0.49, 3.54, 37.76], [2.53, 4.93, 37.76], [1.65, 4.35, 35.99], [1.85, 2.34, 35.97], [3.97, 3.76, 35.91], [0.45, 1.42, 33.92], [0.36, 3.55, 34.14], [2.52, 4.82, 34.14], [1.46, 4.24, 32.49], [1.55, 2.17, 32.37], [3.57, 3.49, 32.17], [3.39, 1.29, 50.32], [3.48, 7.7, 50.65], [5.46, 0.61, 50.57], [2.4, 6.97, 48.96], [2.33, 0.57, 48.74], [4.39, 1.96, 48.7], [3.68, 1.52, 46.76], [3.89, 8.0, 46.78], [5.97, 0.94, 46.91], [2.7, 7.16, 45.04], [2.54, 0.71, 45.04], [4.58, 2.1, 45.04], [3.73, 1.55, 43.22], [3.89, 8.0, 43.22], [5.95, 0.95, 43.22], [2.7, 7.16, 41.4], [2.54, 0.71, 41.4], [4.58, 2.1, 41.4], [3.73, 1.55, 39.58], [3.89, 8.0, 39.58], [5.95, 0.95, 39.58], [2.7, 7.16, 37.76], [2.54, 0.71, 37.76], [4.58, 2.1, 37.76], [3.72, 1.55, 35.98], [3.89, 8.0, 35.98], [5.95, 0.98, 35.94], [2.6, 7.05, 33.97], [2.47, 0.63, 34.08], [4.5, 2.04, 34.08], [3.49, 1.35, 32.42], [3.65, 7.75, 32.18], [5.59, 0.74, 32.22], [5.44, 6.95, 50.32], [5.53, 4.88, 50.65], [1.36, 6.26, 50.57], [4.45, 4.14, 48.96], [4.38, 6.23, 48.74], [0.3, 7.62, 48.7], [5.73, 7.18, 46.76], [5.94, 5.17, 46.78], [1.87, 6.6, 46.91], [4.75, 4.34, 45.04], [4.59, 6.37, 45.04], [0.48, 7.75, 45.04], [5.77, 7.2, 43.22], [5.93, 5.17, 43.22], [1.85, 6.61, 43.22], [4.75, 4.34, 41.4], [4.59, 6.37, 41.4], [0.48, 7.75, 41.4], [5.77, 7.2, 39.58], [5.93, 5.17, 39.58], [1.85, 6.61, 39.58], [4.75, 4.34, 37.76], [4.59, 6.37, 37.76], [0.48, 7.75, 37.76], [5.75, 7.19, 35.99], [5.98, 5.21, 36.11], [1.88, 6.6, 35.9], [4.55, 4.2, 33.8], [4.56, 6.29, 34.09], [0.38, 7.77, 34.13], [5.63, 7.09, 32.44], [5.65, 4.99, 32.15], [1.52, 6.36, 32.44]], "relaxed_positions_A": [[4.6, 4.24, 6.95], [3.76, 7.21, 7.25], [5.45, 1.28, 7.25], [5.91, 7.6, 8.18], [3.31, 0.88, 8.18], [2.96, 5.17, 8.13], [0.12, 3.32, 8.13], [0.68, 5.53, 8.83], [2.39, 2.95, 8.83], [1.54, 8.48, 9.29], [4.61, 0.0, 9.85], [5.51, 2.97, 10.23], [3.71, 5.52, 10.23], [3.25, 3.33, 11.02], [5.97, 5.15, 11.02], [0.2, 0.91, 11.05], [2.88, 7.57, 11.05], [2.42, 1.28, 11.88], [0.65, 7.2, 11.88], [1.54, 4.24, 12.25], [4.61, 4.24, 12.83], [3.73, 7.2, 13.19], [5.49, 1.29, 13.19], [5.94, 7.58, 14.03], [3.27, 0.91, 14.03], [2.87, 5.15, 14.04], [0.2, 3.34, 14.04], [0.65, 5.53, 14.88], [2.42, 2.96, 14.88], [1.54, 0.0, 15.25], [4.61, 0.0, 15.82], [5.49, 2.96, 16.19], [3.73, 5.53, 16.19], [3.27, 3.34, 17.02], [5.94, 5.15, 17.02], [0.2, 0.91, 17.04], [2.87, 7.58, 17.04], [2.42, 1.29, 17.87], [0.65, 7.2, 17.87], [1.54, 4.24, 18.24], [4.61, 4.24, 18.82], [3.73, 7.2, 19.18], [5.49, 1.29, 19.18], [5.94, 7.58, 20.02], [3.27, 0.91, 20.02], [2.87, 5.15, 20.03], [0.2, 3.34, 20.03], [0.65, 5.53, 20.87], [2.42, 2.96, 20.87], [1.54, 0.0, 21.23], [4.61, 0.0, 21.81], [5.49, 2.96, 22.18], [3.73, 5.53, 22.18], [3.27, 3.34, 23.01], [5.94, 5.15, 23.01], [0.2, 0.91, 23.03], [2.87, 7.58, 23.03], [2.42, 1.29, 23.86], [0.65, 7.2, 23.86], [1.54, 4.24, 24.23], [4.61, 4.24, 24.81], [3.72, 7.21, 25.18], [5.49, 1.28, 25.18], [5.95, 7.57, 26.02], [3.27, 0.91, 26.03], [2.88, 5.15, 26.03], [0.19, 3.33, 26.03], [0.62, 5.52, 26.84], [2.46, 2.97, 26.84], [1.54, 8.48, 27.27], [4.61, 8.49, 27.8], [5.5, 2.95, 28.2], [3.73, 5.54, 28.2], [3.27, 3.32, 28.9], [5.97, 5.17, 28.9], [0.25, 0.88, 28.94], [2.83, 7.61, 28.95], [2.44, 1.28, 29.81], [0.62, 7.21, 29.83], [1.56, 4.27, 29.96], [1.35, 4.13, 50.32], [1.44, 2.05, 50.66], [3.41, 3.44, 50.58], [0.36, 1.32, 48.97], [0.29, 3.4, 48.75], [2.35, 4.8, 48.71], [1.64, 4.36, 46.77], [1.85, 2.35, 46.79], [3.92, 3.78, 46.91], [0.66, 1.51, 45.04], [0.5, 3.55, 45.05], [2.53, 4.93, 45.05], [1.68, 4.38, 43.22], [1.84, 2.34, 43.23], [3.91, 3.79, 43.23], [0.66, 1.51, 41.4], [0.5, 3.55, 41.41], [2.53, 4.93, 41.4], [1.68, 4.38, 39.58], [1.84, 2.34, 39.59], [3.91, 3.79, 39.59], [0.66, 1.51, 37.76], [0.5, 3.55, 37.77], [2.53, 4.93, 37.76], [1.64, 4.35, 36.01], [1.84, 2.33, 35.92], [3.95, 3.76, 35.91], [0.47, 1.42, 33.96], [0.34, 3.56, 34.15], [2.51, 4.81, 34.14], [1.44, 4.23, 32.52], [1.54, 2.17, 32.39], [3.56, 3.48, 32.15], [3.4, 1.3, 50.32], [3.49, 7.71, 50.66], [5.46, 0.61, 50.58], [2.41, 6.97, 48.97], [2.34, 0.57, 48.75], [4.4, 1.97, 48.71], [3.69, 1.53, 46.77], [3.9, 8.01, 46.79], [5.97, 0.95, 46.91], [2.71, 7.17, 45.04], [2.55, 0.72, 45.05], [4.58, 2.1, 45.05], [3.73, 1.55, 43.22], [3.89, 8.0, 43.23], [5.95, 0.96, 43.23], [2.71, 7.17, 41.4], [2.55, 0.72, 41.41], [4.58, 2.1, 41.4], [3.73, 1.55, 39.58], [3.89, 8.0, 39.59], [5.95, 0.96, 39.59], [2.71, 7.17, 37.76], [2.55, 0.72, 37.77], [4.58, 2.1, 37.76], [3.72, 1.55, 36.0], [3.88, 7.99, 35.96], [5.93, 0.98, 35.95], [2.59, 7.05, 34.0], [2.48, 0.6, 34.07], [4.5, 2.03, 34.08], [3.5, 1.34, 32.44], [3.64, 7.74, 32.13], [5.6, 0.74, 32.2], [5.44, 6.96, 50.32], [5.54, 4.88, 50.66], [1.37, 6.27, 50.58], [4.45, 4.14, 48.97], [4.38, 6.23, 48.75], [0.3, 7.63, 48.71], [5.74, 7.19, 46.77], [5.95, 5.18, 46.79], [1.88, 6.6, 46.91], [4.76, 4.34, 45.04], [4.6, 6.38, 45.05], [0.49, 7.76, 45.05], [5.78, 7.21, 43.22], [5.94, 5.17, 43.23], [1.86, 6.61, 43.23], [4.76, 4.34, 41.4], [4.6, 6.38, 41.41], [0.49, 7.76, 41.4], [5.78, 7.21, 39.58], [5.94, 5.17, 39.59], [1.86, 6.61, 39.59], [4.76, 4.34, 37.76], [4.6, 6.38, 37.77], [0.49, 7.76, 37.76], [5.74, 7.19, 36.01], [5.97, 5.2, 36.09], [1.87, 6.59, 35.9], [4.53, 4.2, 33.81], [4.54, 6.29, 34.08], [0.36, 7.79, 34.14], [5.62, 7.08, 32.47], [5.64, 4.99, 32.12], [1.5, 6.36, 32.45]], "largest_force_eV_per_A": 0.021}, "notes_on_the_results": {"warnings": ["Alone, the slab of Rh₂S₃ has states deep in its gap, as a face that isn't fully reconstructed does. Its bare levels, the dipole and the work may therefore be far from a real surface's, and so may the line-up where the crystals hardly bond.", "The slab of HfO₂ carries a field, by which its levels are put 0.12 eV higher at the interface than in its middle. The values are less sure for that.", "The joined cell has next to no gap in r²SCAN, so the offsets depend on how the states there are filled."]}, "run_times": ["structure search with the learned potential PET-MAD and D3 (179 atoms): 679 s on 16 vCPUs (AMD EPYC).", "r²SCAN+rVV10 potentials and edges of a bulk crystal in our DFT code, 2 runs (6 to 20 atoms): 4 to 7 s each on 16 vCPUs (AMD EPYC).", "HSE06 band edges of a bulk crystal in our DFT code (20 atoms): 10 s on 60 vCPUs (AMD EPYC).", "HSE06 band edges of a bulk crystal in our DFT code (6 atoms): 7 s on 16 vCPUs (AMD EPYC).", "r²SCAN+rVV10 relaxation of a slab in our DFT code, 3 runs (80 to 179 atoms): 129 to 2,882 s each on 16 vCPUs (Intel Xeon).", "r²SCAN+rVV10 single point of a slab in our DFT code, 3 runs (80 to 179 atoms): 108 to 1,002 s each on 16 vCPUs (AMD EPYC, Intel Xeon)."]}